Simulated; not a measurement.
{"reaction": "Rh(acac) + SiHCl3 → RhH(SiCl3)(acac)", "what": "Oxidative addition in the gas: the metal inserts into the Si–H bond of SiHCl3.", "abbreviations": {"acac": "acetylacetonate, C5H7O2"}, "about": "One reaction of two uncharged molecules in the gas. The first is a precursor for atomic layer or chemical vapour deposition, a fragment of one or the product of its earlier exchanges, and the other a co-reactant, etchant, by-product or radical that it may meet. Such reactions run where doses overlap, and are only analogues of those on a surface. The reaction was listed by rule, so the same pair may react faster in another way, and its molecules may never have been made. Each is taken as a monomer, though some, such as BH3 and many of Al's, dimerise. Formulas show which atoms are joined, and no multiple bonds.", "method": {"program": "PySCF 2.15.1, in Gaussian basis sets with density fitting. Elements beyond Kr have scalar-relativistic core potentials, and lighter ones no relativity.", "search": "The learned potential OrbMol-v2 searched each molecule's shapes, conformers and spins. It sought the path from random guesses with the bonds half made, and by drawing the free molecules together, and followed each saddle down on both sides. Isomers of one complex are taken to interconvert freely.", "structures": "The lowest few forms of each molecule and the lowest path's saddles were relaxed in ωB97X-D3(BJ), in def2-TZVP with def2-SVP on C and H. So were that path's intermediates, and the reactants' complex and the deepest one where the potential binds them by over 34 kJ/mol, in one whole spin. That functional also gave the harmonic vibrations (by finite differences), the dipoles, the Mayer bond orders and the Hirshfeld charges, whose free atoms are spherical, spin-restricted Hartree–Fock ones.", "energies": "Single points on those structures in def2-TZVPD, with no counterpoise correction. ωB97M-V is the main method, and each molecule has the spin that is lowest in it. Open shells are unrestricted, and so is a singlet saddle, pair's complex or molecule with a partly filled d shell, where ωB97X-D3(BJ) finds that lower. Those states were tested for stability only in that functional, from which the others start. The d⁰ molecules of Cr, Ru and Os were tested too, unless a doubt says otherwise, but are taken as open shells only where all four functionals prefer that by 8 kJ/mol or more, since exact exchange favours it. Other singlet molecules are restricted and untested. r²SCAN has no exact exchange, and usually puts barriers too low. Spin–orbit coupling is left out, but for the levels of free O, OH and halogen atoms, which are from separate first-order PBE0 runs in our DFT code.", "thermal_terms": "Ideal gases at 1 bar, of rigid rotors with unscaled harmonic vibrations, each in one conformer. The entropy of modes under about 100 cm⁻¹ is damped by Grimme's formula. All the methods share these terms.", "rates": "Transition-state theory from the free reactants over each saddle, with Eckart's tunnelling. That is in series with their meeting, as hard spheres 5 Å across, and with the products' parting, by detailed balance with such a meeting (or for a single product, with its falling apart at kT/h). They're forward rates, in the limit of high pressure, with any complex in a steady state. An error of 10 kJ/mol changes one eightfold at 300 °C. The shared entropies' error can be tenfold too, and isn't in the spread."}, "known_errors": ["Against measurements on small molecules, ωB97M-V missed three of our five marks. Its reaction enthalpies are off by 7 kJ/mol on average (8%) in 27 cases with no transition metal, which passed, and by 20 (24%) in 14 with one, which missed. Its 16 rates of abstraction are off threefold on average, which passed. Its 12 other rates are off twentyfold, and their changes between like cases by 106%, which missed. The worst are its only two of transition metals: Ti(NMe2)4 with NH3 is ten million times too slow, for no known reason, and Fe(CO)4 with H2, which changes spin, 20,000 times too fast. Its 20 activation energies are off by 7 kJ/mol (42%), which missed. In that order CCSD(T), which lacks that Ti case, is off by 6%, 16%, elevenfold, eightfold and 21%. Four more cases have no calculated rate. Nearly all the rates are of silanes and germanes, and none is of Mo, W, Ru, Rh or Ir, nor of an exchange between centres, a silylation, an addition to an oxo or a transfer of O.", "In 47 random cases with a rate, most of them small, a separate search from other random starts gave one over ten times higher in 1 (2%), by 300,000 times, and over ten times lower in 2.", "DFT refines only the potential's lowest saddle for a stage, unless that fails. "], "molecules": {"Rh(acac)": {"spin": "triplet", "other_spins_over_it_kJ_mol": {"singlet, as one determinant that mixes spins (⟨S²⟩ is 0.48 in ωB97M-V), so the pure spin's gap can be twice this": {"ωB97M-V": 2.5, "PW6B95-D3(BJ)": -4.1, "PBE0-D3(BJ)": 1.7, "r²SCAN-D4": -6.0}}, "charges_e": ["Rh +0.36"], "dipole_D": 0.15, "symmetry_number": 2}, "SiHCl3": {"spin": "singlet", "reacting_bonds": ["Si–H 1.47 Å, order 0.94"], "charges_e": ["Si +0.35"], "dipole_D": 0.83, "symmetry_number": 3}, "RhH(SiCl3)(acac)": {"spin": "singlet", "reacting_bonds": ["Rh–Si 2.15 Å, order 1.05", "Rh–H 1.60 Å, order 0.58"], "charges_e": ["Rh +0.21"], "dipole_D": 3.23, "symmetry_number": 1}}, "the_parted_bond_in_the_product": "Si–H 1.81 Å, order 0.39", "reaction_enthalpy_at_298_K_kJ_mol": {"ωB97M-V": -191.6, "PW6B95-D3(BJ)": -207.7, "PBE0-D3(BJ)": -212.6, "r²SCAN-D4": -253.2, "range": "61.6 kJ/mol, 28% of their mean size", "signs": "agree"}, "of_which_zero_point_kJ_mol": 5.0, "reaction_entropy_at_298_K_J_mol_K": -189.1, "ωB97M-V_reaction_free_energy_at_1_bar_kJ_mol": {"100 °C": -120.2, "200 °C": -100.2, "300 °C": -80.3, "400 °C": -60.5}, "paths": [{"whole_spin": "singlet", "tries": 80, "path": "The lowest found. A lower one may exist.", "stages": [{"no_barrier": "On the potential the free reactants can fall together into the product with no barrier. ωB97X-D3(BJ) single points at 23 places on that approach, from +4 to -219 kJ/mol over those molecules in their lowest spins, show none over 4 kJ/mol, though one between two of them wouldn't show, and that functional and basis tend to bind more than ωB97M-V does."}]}, {"whole_spin": "triplet", "tries": 80, "path": "The lowest found. A lower one may exist.", "stages": [{"no_barrier": "On the potential the free reactants can fall together into the product with no barrier. ωB97X-D3(BJ) single points at 22 places on that approach, from -19 to -129 kJ/mol over those molecules in their lowest spins, show none over 4 kJ/mol, though one between two of them wouldn't show, and that functional and basis tend to bind more than ωB97M-V does."}], "lowest_complexes_found": [{"what": "the reactants' complex", "enthalpy_over_the_free_reactants_at_298_K_kJ_mol": {"ωB97M-V": -65.5, "PW6B95-D3(BJ)": -80.8, "PBE0-D3(BJ)": -84.0, "r²SCAN-D4": -117.0, "range": "51.5 kJ/mol, 59% of their mean size", "signs": "agree"}, "entropy_at_298_K_J_mol_K": -168.6, "parting": ["Si–H 1.46 Å, order 0.95"], "forming": ["Rh–Si 2.31 Å, order 0.71", "Rh–H 3.28 Å, order 0.00"], "other_bonds_between_the_two": ["Rh–Cl 2.43 Å, order 0.52", "Rh–Cl 2.56 Å, order 0.38"], "charge_on_the_first_reactants_atoms_e": 0.07, "spin_on_them": 1.88}]}], "rates": {"whole_spin": "singlet", "no_saddle": "The methods enter only by the reaction's free energy, so their agreement says nothing of the rate's error.", "°C": [100, 200, 300, 400], "log10_rate_constant_cm3_per_molecule_and_s": {"hard spheres": [-9.6, -9.6, -9.5, -9.5]}, "ωB97M-V_log10_chance_per_collision": [0.0, 0.0, 0.0, 0.0], "ωB97M-V_limited_at_300_°C_by": "the reactants' meeting, so this is only a ceiling, and the need to line up can make the real rate far lower"}, "doubts": ["A single product has to lose its energy in collisions, so at a reactor's low pressure the rate can be far lower, or the product may fall apart in another way.", "Some of these results are doubtful; see the notes after them."], "notes_on_the_results": {"doubts": ["Rh(acac) is lower as a singlet in PW6B95-D3(BJ) (4 kJ/mol) and r²SCAN-D4 (6 kJ/mol), but every method's values are for the triplet.", "The rate is the singlet path's, which the reactants in their lowest spins can reach only by a change of spin. That crossing wasn't calculated, and can make it far slower.", "In the product the parted bond is only 0.34 Å longer than it was, so some of it remains, as a bridge or as in a σ complex."]}, "run_times": ["search over shapes, conformers and spins, with the learned potential OrbMol-v2, 3 runs (5 to 20 atoms): 15 to 98 s each on 4 vCPUs (AMD EPYC, Intel Xeon).", "ωB97X-D3(BJ) relaxations and vibrations, and single points in four functionals, in PySCF, 2 runs (5 to 15 atoms): 83 to 2,084 s each on 8 vCPUs (AMD EPYC, Intel Xeon).", "ωB97X-D3(BJ) relaxations and vibrations, and single points in four functionals, in PySCF (20 atoms): 8,843 s on 16 vCPUs (Intel Xeon).", "search for a reaction's path, with the learned potential OrbMol-v2, 2 runs (20 atoms): 404 to 535 s each on 16 vCPUs (AMD EPYC).", "ωB97X-D3(BJ) single points along a path, in PySCF, 2 runs (20 atoms): 5,206 to 7,227 s each on 16 vCPUs (AMD EPYC, Intel Xeon).", "ωB97X-D3(BJ) relaxation of a complex, its vibrations, and single points in four functionals, in PySCF (20 atoms): 9,253 s on 16 vCPUs (AMD EPYC)."]}